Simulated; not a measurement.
{"material": "R-3m NaInS₂(10-14) on R-3 CaSnO₃(10-14)", "family": "junctions of semiconductors and insulators", "design": {"substrate": "CaSnO3 R-3", "film": "NaInS2", "fit": 1}, "method": "One abrupt interface between two stoichiometric slabs in vacuum, at 0 K, with the film strained to the substrate. Indices are on the axes of each space group's standard setting. Each crystal was relaxed beforehand in r²SCAN+rVV10 in VASP. The learned potential PET-MAD ranked its faces and endings, and with D3 chose the arrangement, and but for magnetic metals and some other magnets set the film's thinning and inner displacements and each slab's far face, which DFT holds as they are. r²SCAN+rVV10 in our DFT code (PAW, 480 eV, dipole correction) relaxed up to 6 Å on each side of the interface, and the same atoms of each slab alone, for up to three pairs of endings. The values are those of the pair with the highest work of separation less the cost of its two cuts, which is the potential's less what the bare slabs gain in DFT. Band edges are those of the unstrained bulk crystals in HSE06, plus any spin–orbit shift from r²SCAN in VASP, lined up by the atoms' potentials in each slab's middle, and followed to the interface along any field there.", "check_against_measurements": {"summary": "The valence offsets were compared with published measurements on 103 pairs, whatever face was measured, and the conduction offsets on 40, many of them derived from measured gaps. They were 0.91 and 0.93 eV off (root mean square). Half of the valence offsets were within 0.38 eV, but 19 missed by over 1 eV, and the worst by 3.9 eV. Sorted afterwards, those with a face that is said to be made neutral by a partly filled plane, or with a warning of a field, did no better than predicting no change, and those with a gap of over 6 eV were about 1.2 eV off. The work and the dipole are unchecked. About a fifth of the library was added after this comparison: most of its magnets, ordered alloys and semimetals, every crystal of over 24 atoms, and those with Pr, Nd or a noble gas.", "properties": {"valence offset": {"bar": "missed, with a mean error in a change of 0.92 eV, against a bar of 0.35 and 1.76 for predicting no change", "least_change_taken_as_resolved": "0.95 eV"}, "conduction offset": {"bar": "missed, with a mean error in a change of 0.70 eV, against a bar of 0.35 and 1.42 for predicting no change", "least_change_taken_as_resolved": "0.95 eV"}}}, "known_limit": "Our DFT code often warns that a k-mesh, which is shifted off Γ, lacks the crystal's symmetry. For 107 bulk crystals with that warning, the HSE06 gaps were within 0.1 eV of VASP's. Its effect on the slabs is untested.", "warnings": ["Nothing tests how far the two crystals would react in time, or whether this interface could be grown. Other faces, endings or oxygen contents can give very different values."], "substrate": {"formula": "CaSnO3", "space_group": "R-3", "lattice_lengths_A": [5.504, 5.504, 15.254], "face": "(10-14)", "cells_in_the_ending": 1, "outer_planes_before_relaxing": "O, SnO₂ at 0.8 Å, Ca at 1.1 Å, CaSn at 1.5 Å", "on_the_relaxed_bare_face": "each element's outermost atom lies at a depth of 0.0 Å for O, 1.0 Å for Sn and 1.1 Å for Ca", "hse06_gap_eV": 4.8, "r2scan_rvv10_gap_without_spin_orbit_coupling_eV": 3.74, "spin_orbit_coupling_included": true, "bare_ionisation_energy_eV": 7.89, "bare_electron_affinity_eV": 3.09}, "film": {"formula": "NaInS2", "space_group": "R-3m", "lattice_lengths_A": [3.808, 3.808, 19.697], "face": "(10-14)", "cells_in_the_ending": 1, "outer_planes_before_relaxing": "NaInS₂, NaInS₂ at 2.8 Å", "on_the_relaxed_bare_face": "each element's outermost atom lies at a depth of 0.0 Å for S, 0.2 Å for Na and 0.4 Å for In", "note": "The lattice lengths are the unstrained crystal's, and the bare levels the strained film's.", "hse06_gap_eV": 2.8, "r2scan_rvv10_gap_without_spin_orbit_coupling_eV": 2.29, "spin_orbit_coupling_included": true, "bare_ionisation_energy_eV": 6.07, "bare_electron_affinity_eV": 3.27}, "fit": "3 cells of NaInS₂(10-14) on 2 of CaSnO₃(10-14), with [20-2-1] along [20-2-1], in 89.6 Å² and 224 atoms; the film is strained by +3.0% and −3.6% in the plane and +0.4% along its normal", "values": {"valence_offset_eV": 1.78, "conduction_offset_eV": -0.22, "work_of_separation_J_per_m2": 0.95, "shortest_distance_across_A": 2.16, "interface_dipole_eV": -0.05, "alignment": "straddling (type I), with the lower conduction edge in NaInS₂ and the higher valence edge in NaInS₂"}, "standard_errors": {}, "definitions": {"valence_offset_eV": "The film's valence edge less the substrate's.", "conduction_offset_eV": "The film's conduction edge less the substrate's.", "work_of_separation_J_per_m2": "The energy to part the interface into two relaxed slabs, with the film still strained.", "shortest_distance_across_A": "The shortest distance between an atom of the substrate and one of the film.", "interface_dipole_eV": "How far joining raises the film's levels against the substrate's, from where a common vacuum level puts them."}, "search": ["the learned potential PET-MAD, with D3's dispersion, relaxed 32 placings, and has a work of separation of 0.97 J/m² for this one", "CaSnO₃ ends, before relaxing and in one cell of its face, in O, SnO₂ at 0.8 Å, Ca at 1.1 Å, CaSn at 1.5 Å", "NaInS₂ ends, before relaxing and in one cell of its face, in NaInS₂, NaInS₂ at 2.8 Å"], "other_endings": [], "bonding": "shortest distance across 2.16 Å (Na–O, the film's atom first); contacts within 1.17 times their covalent radii and 0.7 Å of both atoms' shortest: Na–O 5.6 per nm² at 2.16–2.62 Å, In–O 2.2 per nm² at 2.27–2.34 Å, S–Sn 1.1 per nm² at 2.80 Å, S–Ca 4.5 per nm² at 2.82–3.03 Å", "structure": {"cell_A": [[0.0, 8.139, 0.0], [-11.007, 0.0, 0.0], [0.0, 0.0, 53.76]], "symbols": "O O O Sn Ca Ca Sn O O O O O O Sn Ca Ca Sn O O O O O O Sn Ca Ca Sn O O O O O O Sn Ca Ca Sn O O O O O O Sn Ca Ca Sn O O O O O O Sn Ca Ca Sn O O O O O O Sn Ca Ca Sn O O O O O O Sn Ca Ca Sn O O O O O O Sn Ca Ca Sn O O O O O O Sn Ca Ca Sn O O O O O O Sn Ca Ca Sn O O O O O O Sn Ca Ca Sn O O O O O O Sn Ca Ca Sn O O O O O O Sn Ca Ca Sn O O O S Na In S S Na In S S Na In S S Na In S S Na In S S Na In S S Na In S S Na In S S Na In S S Na In S S Na In S S Na In S S Na In S S Na In S S Na In S S Na In S S Na In S S Na In S S Na In S S Na In S S Na In S", "substrate_atoms": 140, "positions_from_the_learned_potential_A": [[-1.67, 0.21, 7.46], [-0.44, 5.6, 8.08], [-4.59, 1.28, 8.17], [-5.58, 7.57, 8.43], [-5.52, 3.33, 8.54], [-2.59, 5.33, 8.84], [-2.77, 0.9, 8.98], [-3.75, 7.17, 9.31], [-2.14, 2.91, 9.18], [-1.17, 8.09, 10.08], [-4.38, 4.16, 10.31], [-3.41, 1.3, 10.98], [-1.8, 5.09, 11.04], [-2.76, 3.21, 11.25], [-2.77, 7.13, 11.52], [-5.49, 0.78, 11.78], [-11.0, 4.69, 11.96], [-0.96, 2.82, 12.17], [-4.84, 6.6, 12.27], [-3.88, 3.71, 12.92], [-1.63, 7.91, 13.3], [-0.67, 5.01, 13.96], [-4.54, 0.67, 14.02], [-5.5, 6.93, 14.25], [-5.5, 2.7, 14.45], [-2.75, 4.5, 14.75], [-2.75, 0.27, 14.95], [-3.71, 6.53, 15.18], [-2.09, 2.19, 15.24], [-1.12, 7.43, 15.9], [-4.38, 3.49, 16.28], [-3.42, 0.59, 16.94], [-1.79, 4.39, 17.0], [-2.75, 2.51, 17.23], [-2.75, 6.43, 17.43], [-5.5, 0.08, 17.73], [-0.0, 3.99, 17.93], [-0.96, 2.11, 18.16], [-4.84, 5.91, 18.22], [-3.88, 3.01, 18.88], [-1.63, 7.21, 19.26], [-0.67, 4.31, 19.92], [-4.54, 8.11, 19.98], [-5.5, 6.23, 20.21], [-5.5, 2.01, 20.4], [-2.75, 3.8, 20.71], [-2.75, 7.71, 20.9], [-3.71, 5.83, 21.13], [-2.09, 1.5, 21.19], [-1.12, 6.73, 21.85], [-4.38, 2.8, 22.23], [-3.43, 8.04, 22.89], [-1.77, 3.69, 22.94], [-2.75, 1.82, 23.2], [-2.78, 5.71, 23.34], [-5.53, 7.53, 23.65], [-11.0, 3.29, 23.88], [-0.96, 1.4, 24.13], [-4.88, 5.22, 24.12], [-3.83, 2.39, 24.86], [-1.63, 6.62, 25.08], [-0.72, 3.59, 25.82], [-4.61, 7.41, 25.83], [-5.6, 5.54, 26.08], [-5.43, 1.31, 26.32], [-2.76, 3.26, 26.77], [-2.82, 6.95, 26.71], [-3.84, 5.19, 27.0], [-2.44, 0.71, 27.24], [-1.35, 5.82, 27.62], [-7.18, 0.21, 7.46], [-5.94, 5.6, 8.08], [-10.1, 1.28, 8.17], [-0.08, 7.57, 8.43], [-0.02, 3.33, 8.54], [-8.09, 5.33, 8.84], [-8.28, 0.9, 8.98], [-9.25, 7.17, 9.31], [-7.64, 2.91, 9.18], [-6.68, 8.09, 10.08], [-9.88, 4.16, 10.31], [-8.92, 1.3, 10.98], [-7.3, 5.09, 11.04], [-8.26, 3.21, 11.25], [-8.27, 7.13, 11.52], [-11.0, 0.78, 11.78], [-5.5, 4.69, 11.96], [-6.46, 2.82, 12.17], [-10.35, 6.6, 12.27], [-9.38, 3.71, 12.92], [-7.13, 7.91, 13.3], [-6.17, 5.01, 13.96], [-10.05, 0.67, 14.02], [-11.01, 6.93, 14.25], [-11.01, 2.7, 14.45], [-8.26, 4.5, 14.75], [-8.26, 0.27, 14.95], [-9.22, 6.53, 15.18], [-7.59, 2.19, 15.24], [-6.63, 7.43, 15.9], [-9.88, 3.49, 16.28], [-8.92, 0.59, 16.94], [-7.29, 4.39, 17.0], [-8.26, 2.51, 17.23], [-8.26, 6.43, 17.43], [-11.01, 0.08, 17.73], [-5.5, 3.99, 17.93], [-6.47, 2.11, 18.16], [-10.34, 5.91, 18.22], [-9.38, 3.01, 18.88], [-7.13, 7.21, 19.26], [-6.17, 4.31, 19.92], [-10.05, 8.11, 19.98], [-11.01, 6.23, 20.21], [-11.01, 2.01, 20.4], [-8.26, 3.8, 20.71], [-8.26, 7.71, 20.9], [-9.22, 5.83, 21.13], [-7.59, 1.5, 21.19], [-6.63, 6.73, 21.85], [-9.88, 2.8, 22.23], [-8.92, 8.04, 22.9], [-7.3, 3.69, 22.94], [-8.25, 1.82, 23.21], [-8.26, 5.71, 23.36], [-10.99, 7.54, 23.64], [-5.5, 3.29, 23.86], [-6.44, 1.41, 24.09], [-10.36, 5.25, 24.15], [-9.36, 2.36, 24.89], [-7.22, 6.55, 25.16], [-6.19, 3.57, 25.81], [-10.09, 7.51, 26.07], [-0.07, 5.57, 26.09], [-0.28, 1.28, 26.38], [-8.2, 3.25, 26.76], [-8.26, 6.98, 26.91], [-9.39, 5.17, 27.09], [-7.41, 0.7, 27.25], [-6.82, 5.74, 27.64], [-1.11, 4.15, 46.3], [-2.94, 1.89, 46.15], [-2.95, 5.85, 45.88], [-1.11, 7.73, 46.04], [-2.95, 6.01, 43.33], [-1.11, 3.78, 43.41], [-1.11, 7.89, 43.37], [-2.95, 1.59, 43.29], [-1.11, 7.92, 40.69], [-2.95, 5.71, 40.6], [-2.95, 1.64, 40.6], [-1.11, 3.5, 40.52], [-2.95, 1.67, 37.93], [-1.11, 7.6, 37.85], [-1.11, 3.53, 37.85], [-2.95, 5.39, 37.77], [-1.11, 3.56, 35.18], [-2.95, 1.35, 35.1], [-2.95, 5.42, 35.1], [-1.11, 7.28, 35.02], [-2.97, 5.46, 32.4], [-1.13, 3.28, 32.27], [-1.15, 7.36, 32.43], [-2.98, 1.12, 32.26], [-1.03, 7.46, 29.92], [-10.43, 5.17, 29.24], [-10.27, 1.17, 29.99], [-1.04, 2.82, 29.19], [-4.78, 4.15, 46.3], [-6.61, 1.89, 46.15], [-6.62, 5.85, 45.88], [-4.78, 7.73, 46.04], [-6.62, 6.01, 43.33], [-4.78, 3.78, 43.41], [-4.78, 7.89, 43.37], [-6.62, 1.59, 43.29], [-4.78, 7.92, 40.69], [-6.62, 5.71, 40.6], [-6.62, 1.64, 40.6], [-4.78, 3.5, 40.52], [-6.62, 1.67, 37.93], [-4.78, 7.6, 37.85], [-4.78, 3.53, 37.85], [-6.62, 5.39, 37.77], [-4.78, 3.56, 35.18], [-6.62, 1.35, 35.1], [-6.62, 5.42, 35.1], [-4.78, 7.28, 35.02], [-6.59, 5.45, 32.41], [-4.8, 3.22, 32.31], [-4.76, 7.34, 32.27], [-6.63, 0.97, 32.14], [-4.73, 7.33, 29.57], [-2.81, 5.19, 29.43], [-2.9, 1.01, 29.51], [-4.79, 2.66, 28.92], [-8.45, 4.15, 46.3], [-10.28, 1.89, 46.15], [-10.28, 5.85, 45.88], [-8.45, 7.73, 46.04], [-10.29, 6.01, 43.33], [-8.45, 3.78, 43.41], [-8.45, 7.89, 43.37], [-10.29, 1.59, 43.29], [-8.45, 7.92, 40.69], [-10.29, 5.71, 40.6], [-10.29, 1.64, 40.6], [-8.45, 3.5, 40.52], [-10.29, 1.67, 37.93], [-8.45, 7.6, 37.85], [-8.45, 3.53, 37.85], [-10.29, 5.39, 37.77], [-8.45, 3.56, 35.18], [-10.29, 1.35, 35.1], [-10.29, 5.42, 35.1], [-8.45, 7.28, 35.02], [-10.29, 5.48, 32.45], [-8.42, 3.29, 32.32], [-8.44, 7.27, 32.4], [-10.24, 1.11, 32.47], [-8.64, 7.34, 29.64], [-6.47, 5.01, 29.65], [-6.73, 0.91, 29.41], [-8.45, 2.86, 29.53]], "relaxed_positions_A": [[-1.67, 0.21, 7.46], [-0.44, 5.6, 8.08], [-4.59, 1.28, 8.17], [-5.58, 7.57, 8.43], [-5.52, 3.33, 8.54], [-2.59, 5.33, 8.84], [-2.77, 0.9, 8.98], [-3.75, 7.17, 9.31], [-2.14, 2.91, 9.18], [-1.17, 8.09, 10.08], [-4.38, 4.16, 10.31], [-3.41, 1.3, 10.98], [-1.8, 5.09, 11.04], [-2.76, 3.21, 11.25], [-2.77, 7.13, 11.52], [-5.49, 0.78, 11.78], [-11.0, 4.69, 11.96], [-0.96, 2.82, 12.17], [-4.84, 6.6, 12.27], [-3.88, 3.71, 12.92], [-1.63, 7.91, 13.3], [-0.67, 5.01, 13.96], [-4.54, 0.67, 14.02], [-5.5, 6.93, 14.25], [-5.5, 2.7, 14.45], [-2.75, 4.5, 14.75], [-2.75, 0.27, 14.95], [-3.71, 6.53, 15.18], [-2.09, 2.19, 15.24], [-1.12, 7.43, 15.9], [-4.38, 3.49, 16.28], [-3.42, 0.59, 16.94], [-1.79, 4.39, 17.0], [-2.75, 2.51, 17.23], [-2.75, 6.43, 17.43], [-5.5, 0.08, 17.73], [0.0, 3.99, 17.93], [-0.96, 2.11, 18.16], [-4.84, 5.91, 18.22], [-3.88, 3.01, 18.88], [-1.63, 7.21, 19.26], [-0.67, 4.31, 19.92], [-4.54, 8.11, 19.98], [-5.5, 6.23, 20.21], [-5.5, 2.01, 20.4], [-2.75, 3.8, 20.71], [-2.75, 7.71, 20.9], [-3.71, 5.83, 21.13], [-2.09, 1.5, 21.19], [-1.12, 6.73, 21.85], [-4.38, 2.8, 22.23], [-3.43, 8.05, 22.88], [-1.77, 3.69, 22.94], [-2.75, 1.83, 23.19], [-2.77, 5.71, 23.34], [-5.52, 7.53, 23.64], [-10.99, 3.29, 23.88], [-0.96, 1.4, 24.12], [-4.88, 5.22, 24.11], [-3.82, 2.39, 24.86], [-1.63, 6.62, 25.08], [-0.71, 3.59, 25.82], [-4.6, 7.41, 25.83], [-5.59, 5.55, 26.08], [-5.44, 1.31, 26.31], [-2.76, 3.25, 26.77], [-2.81, 6.95, 26.7], [-3.83, 5.19, 27.0], [-2.43, 0.71, 27.24], [-1.35, 5.82, 27.61], [-7.18, 0.21, 7.46], [-5.94, 5.6, 8.08], [-10.1, 1.28, 8.17], [-0.08, 7.57, 8.43], [-0.02, 3.33, 8.54], [-8.09, 5.33, 8.84], [-8.28, 0.9, 8.98], [-9.25, 7.17, 9.31], [-7.64, 2.91, 9.18], [-6.68, 8.09, 10.08], [-9.88, 4.16, 10.31], [-8.92, 1.3, 10.98], [-7.3, 5.09, 11.04], [-8.26, 3.21, 11.25], [-8.27, 7.13, 11.52], [-11.0, 0.78, 11.78], [-5.5, 4.69, 11.96], [-6.46, 2.82, 12.17], [-10.35, 6.6, 12.27], [-9.38, 3.71, 12.92], [-7.13, 7.91, 13.3], [-6.17, 5.01, 13.96], [-10.05, 0.67, 14.02], [-11.01, 6.93, 14.25], [-11.01, 2.7, 14.45], [-8.26, 4.5, 14.75], [-8.26, 0.27, 14.95], [-9.22, 6.53, 15.18], [-7.59, 2.19, 15.24], [-6.63, 7.43, 15.9], [-9.88, 3.49, 16.28], [-8.92, 0.59, 16.94], [-7.29, 4.39, 17.0], [-8.26, 2.51, 17.23], [-8.26, 6.43, 17.43], [-11.01, 0.08, 17.73], [-5.5, 3.99, 17.93], [-6.47, 2.11, 18.16], [-10.34, 5.91, 18.22], [-9.38, 3.01, 18.88], [-7.13, 7.21, 19.26], [-6.17, 4.31, 19.92], [-10.05, 8.11, 19.98], [-11.01, 6.23, 20.21], [-11.01, 2.01, 20.4], [-8.26, 3.8, 20.71], [-8.26, 7.71, 20.9], [-9.22, 5.83, 21.13], [-7.59, 1.5, 21.19], [-6.63, 6.73, 21.85], [-9.88, 2.8, 22.23], [-8.91, 8.05, 22.89], [-7.3, 3.69, 22.94], [-8.25, 1.82, 23.21], [-8.26, 5.71, 23.36], [-10.99, 7.54, 23.63], [-5.5, 3.29, 23.86], [-6.44, 1.41, 24.08], [-10.36, 5.24, 24.15], [-9.36, 2.36, 24.88], [-7.21, 6.55, 25.15], [-6.19, 3.58, 25.81], [-10.08, 7.51, 26.06], [-0.06, 5.57, 26.09], [-0.28, 1.27, 26.36], [-8.2, 3.25, 26.75], [-8.25, 6.98, 26.9], [-9.38, 5.17, 27.08], [-7.41, 0.7, 27.25], [-6.81, 5.75, 27.64], [-1.11, 4.16, 46.31], [-2.95, 1.91, 46.16], [-2.95, 5.86, 45.89], [-1.12, 7.74, 46.05], [-2.95, 6.02, 43.34], [-1.12, 3.8, 43.41], [-1.12, 7.9, 43.38], [-2.95, 1.6, 43.3], [-1.12, 7.93, 40.69], [-2.95, 5.72, 40.61], [-2.95, 1.65, 40.61], [-1.12, 3.52, 40.53], [-2.95, 1.68, 37.94], [-1.12, 7.61, 37.86], [-1.12, 3.54, 37.86], [-2.95, 5.41, 37.78], [-1.12, 3.57, 35.19], [-2.95, 1.36, 35.11], [-2.95, 5.43, 35.11], [-1.12, 7.3, 35.03], [-2.97, 5.46, 32.42], [-1.13, 3.29, 32.28], [-1.15, 7.36, 32.44], [-2.99, 1.12, 32.27], [-1.04, 7.45, 29.93], [-10.43, 5.17, 29.22], [-10.28, 1.17, 29.99], [-1.07, 2.82, 29.23], [-4.78, 4.16, 46.31], [-6.62, 1.91, 46.16], [-6.62, 5.86, 45.89], [-4.79, 7.74, 46.05], [-6.62, 6.02, 43.34], [-4.78, 3.8, 43.41], [-4.78, 7.9, 43.38], [-6.62, 1.6, 43.3], [-4.78, 7.93, 40.69], [-6.62, 5.72, 40.61], [-6.62, 1.65, 40.61], [-4.78, 3.52, 40.53], [-6.62, 1.68, 37.94], [-4.78, 7.61, 37.86], [-4.78, 3.54, 37.86], [-6.62, 5.41, 37.78], [-4.78, 3.57, 35.19], [-6.62, 1.36, 35.11], [-6.62, 5.43, 35.11], [-4.78, 7.3, 35.03], [-6.6, 5.46, 32.42], [-4.8, 3.22, 32.3], [-4.76, 7.35, 32.29], [-6.64, 0.98, 32.16], [-4.74, 7.31, 29.59], [-2.82, 5.2, 29.42], [-2.9, 1.0, 29.52], [-4.8, 2.65, 28.93], [-8.45, 4.16, 46.31], [-10.28, 1.91, 46.16], [-10.29, 5.86, 45.89], [-8.45, 7.74, 46.05], [-10.29, 6.02, 43.34], [-8.45, 3.8, 43.41], [-8.45, 7.9, 43.38], [-10.29, 1.6, 43.3], [-8.45, 7.93, 40.69], [-10.29, 5.72, 40.61], [-10.29, 1.65, 40.61], [-8.45, 3.52, 40.53], [-10.29, 1.68, 37.94], [-8.45, 7.61, 37.86], [-8.45, 3.54, 37.86], [-10.29, 5.41, 37.78], [-8.45, 3.57, 35.19], [-10.29, 1.36, 35.11], [-10.29, 5.43, 35.11], [-8.45, 7.3, 35.03], [-10.29, 5.48, 32.46], [-8.43, 3.29, 32.33], [-8.45, 7.28, 32.4], [-10.25, 1.11, 32.47], [-8.63, 7.33, 29.65], [-6.49, 5.02, 29.65], [-6.73, 0.91, 29.41], [-8.46, 2.86, 29.53]], "largest_force_eV_per_A": 0.041}, "run_times": ["structure search with the learned potential PET-MAD and D3 (224 atoms): 453 s on 16 vCPUs (AMD EPYC).", "r²SCAN+rVV10 potentials and edges of a bulk crystal in our DFT code, 2 runs (4 to 10 atoms): 4 to 6 s each on 16 vCPUs (AMD EPYC).", "HSE06 band edges of a bulk crystal in our DFT code, 2 runs (4 to 10 atoms): 7 to 25 s each on 16 vCPUs (AMD EPYC, Intel Xeon).", "r²SCAN+rVV10 relaxation of a slab in our DFT code, 3 runs (84 to 224 atoms): 54 to 517 s each on 16 vCPUs (AMD EPYC, Intel Xeon).", "r²SCAN+rVV10 single point of a slab in our DFT code, 3 runs (84 to 224 atoms): 66 to 661 s each on 16 vCPUs (AMD EPYC, Intel Xeon)."]}